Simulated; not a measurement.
{"series": "Selective deposition: Ru(tmm)(CO)₃ [tricarbonyl(trimethylenemethane)ruthenium] on a layer of each inhibitor on bare Mo(110)", "what_changes": "the inhibitor", "about": "These values are gathered from the members' own records, and the series may have further members that aren't given here. A pair of members is compared in the methods that have both. The methods disagree on it if two put it in opposite orders, each by more than any stated margin, and it's otherwise too close to tell if one is within that margin. Signs are counted likewise. A percentage is null where the mean size is within the margin. Agreement between methods doesn't show that they're right.", "quantities": [{"quantity": "the whole precursor's adsorption energy on the full layer, in eV", "methods_and_checks": ["Plane-wave PAW DFT on slabs in the DFT code. Learned potentials proposed the structures, r²SCAN+rVV10 converged them, and any other method is a single point on those. Energies have no zero-point terms. Each member has the fastest of its searched reactions, by transition-state theory at 250 °C and 10 Pa, so the sort can change along the series. A product can fall back until its by-product leaves, or until a further step uses it up, which is assumed to take a second. An H atom that splits off an arriving molecule on a metal is assumed not to return. The layer is one packing in a small periodic cell, on an ideal slab, and a missing molecule repeats in every cell. A real layer has a range of gaps, and boundaries and dirt, and can spread aside to make room. A co-reactant can also change it, as by hydrolysing a silane's remaining ligands. So these numbers don't say whether a real film grows. No barrier in a layer has been checked against a measurement. Forty cases on layers were searched again, from another seed and with twice the effort. In r²SCAN+rVV10, 76 bound states moved by 0.06 eV on average (5% of the binding), and three were lower by 0.2 to 0.9 eV. 126 reactions' tops moved by 0.15 eV (13% of their mean distance from the gas's level): 12 were lower by 0.2 to 1.3 eV, and 14 higher by 0.2 to 1.0. So the fastest rate at 250 °C moved over a hundredfold on 17 of 75 faces. Both searches share their potentials and their rules for sites, and can miss the same path. These are calculated steps on ideal slabs, and no forecast of whether or where a film grows, even where the methods agree. A rule that we built on such steps called 22 of 50 published cases of selective deposition rightly (44%), where always saying “no selectivity” gets 25."], "members": [{"member": "AcOH [acetic acid]", "r²SCAN+rVV10": -0.52, "rev-vdW-DF2": -0.39, "optB88-vdW": -0.63}, {"member": "BuSH [butanethiol]", "r²SCAN+rVV10": -0.38, "rev-vdW-DF2": -0.3, "optB88-vdW": -0.48}, {"member": "Hacac [acetylacetone (enol)]", "rev-vdW-DF2": -0.45, "optB88-vdW": -0.66}, {"member": "Si(nPr)(OMe)₃ [trimethoxy(propyl)silane]", "r²SCAN+rVV10": -0.69, "rev-vdW-DF2": -0.59, "optB88-vdW": -0.84}, {"member": "SiMe₂(NMe₂)₂ [bis(dimethylamino)dimethylsilane]", "note": "It binds more strongly beyond a barrier to its entry.", "r²SCAN+rVV10": -0.48, "rev-vdW-DF2": -0.38, "optB88-vdW": -0.6}, {"member": "SiMe₃(NMe₂) [(dimethylamino)trimethylsilane]", "note": "It binds more strongly beyond a barrier to its entry.", "r²SCAN+rVV10": -0.34, "rev-vdW-DF2": -0.23, "optB88-vdW": -0.41}, {"member": "aniline", "rev-vdW-DF2": -0.43, "optB88-vdW": -0.6}, {"member": "butanal", "r²SCAN+rVV10": -0.49, "rev-vdW-DF2": -0.38, "optB88-vdW": -0.58}, {"member": "hexyne [3-hexyne]", "r²SCAN+rVV10": -0.5, "rev-vdW-DF2": -0.43, "optB88-vdW": -0.62}, {"member": "pyridine", "r²SCAN+rVV10": -0.5, "rev-vdW-DF2": -0.42, "optB88-vdW": -0.62}]}, {"quantity": "the energy of the fastest reaction's top on the full layer, from the reactants, in eV", "methods_and_checks": ["Plane-wave PAW DFT on slabs in the DFT code. Learned potentials proposed the structures, r²SCAN+rVV10 converged them, and any other method is a single point on those. Energies have no zero-point terms. Each member has the fastest of its searched reactions, by transition-state theory at 250 °C and 10 Pa, so the sort can change along the series. A product can fall back until its by-product leaves, or until a further step uses it up, which is assumed to take a second. An H atom that splits off an arriving molecule on a metal is assumed not to return. The layer is one packing in a small periodic cell, on an ideal slab, and a missing molecule repeats in every cell. A real layer has a range of gaps, and boundaries and dirt, and can spread aside to make room. A co-reactant can also change it, as by hydrolysing a silane's remaining ligands. So these numbers don't say whether a real film grows. No barrier in a layer has been checked against a measurement. Forty cases on layers were searched again, from another seed and with twice the effort. In r²SCAN+rVV10, 76 bound states moved by 0.06 eV on average (5% of the binding), and three were lower by 0.2 to 0.9 eV. 126 reactions' tops moved by 0.15 eV (13% of their mean distance from the gas's level): 12 were lower by 0.2 to 1.3 eV, and 14 higher by 0.2 to 1.0. So the fastest rate at 250 °C moved over a hundredfold on 17 of 75 faces. Both searches share their potentials and their rules for sites, and can miss the same path. These are calculated steps on ideal slabs, and no forecast of whether or where a film grows, even where the methods agree. A rule that we built on such steps called 22 of 50 published cases of selective deposition rightly (44%), where always saying “no selectivity” gets 25."], "members": [{"member": "AcOH [acetic acid]", "note": "Ru(tmm)(CO)₃ → C₇H₅O₃Ru* + H*, by C–H scission. Somewhere on its path inhibitors have moved across the face, with no barrier calculated for that.", "r²SCAN+rVV10": 0.1, "rev-vdW-DF2": 0.3, "optB88-vdW": 0.28}, {"member": "BuSH [butanethiol]", "note": "Ru(tmm)(CO)₃ → Ru(tmm)(CO)₂* + CO*. Its top is a constrained structure, and no saddle. Somewhere on its path inhibitors have moved across the face, with no barrier calculated for that.", "r²SCAN+rVV10": 2.89, "rev-vdW-DF2": 3.32, "optB88-vdW": 3.45}, {"member": "Hacac [acetylacetone (enol)]", "note": "[C₅H₇O₂]* + Ru(tmm)(CO)₃ → [C₅H₇O₂]Ru(tmm)(CO)₂* + CO, where the inhibitor's group is in square brackets.", "r²SCAN+rVV10": 2.49, "rev-vdW-DF2": 2.58, "optB88-vdW": 2.26}, {"member": "Si(nPr)(OMe)₃ [trimethoxy(propyl)silane]", "note": "Ru(tmm)(CO)₃ → C₇H₅O₃Ru* + H*, by C–H scission.", "r²SCAN+rVV10": 0.19, "rev-vdW-DF2": 0.44, "optB88-vdW": 0.36}, {"member": "SiMe₂(NMe₂)₂ [bis(dimethylamino)dimethylsilane]", "note": "Ru(tmm)(CO)₃ → C₇H₅O₃Ru* + H*, by C–H scission. Somewhere on its path inhibitors have moved across the face, with no barrier calculated for that.", "rev-vdW-DF2": -0.28}, {"member": "SiMe₃(NMe₂) [(dimethylamino)trimethylsilane]", "note": "Ru(tmm)(CO)₃ → Ru(tmm)(CO)₃*, between the inhibitors. Its top is a constrained structure, and no saddle. Somewhere on its path inhibitors have moved across the face, with no barrier calculated for that.", "r²SCAN+rVV10": 0.24, "rev-vdW-DF2": 0.52, "optB88-vdW": 0.28}, {"member": "aniline", "note": "Ru(tmm)(CO)₃ → Ru(tmm)(CO)₂* + CO*. Its top is a constrained structure, and no saddle. Somewhere on its path inhibitors have moved across the face, with no barrier calculated for that.", "r²SCAN+rVV10": 0.61, "rev-vdW-DF2": 0.89, "optB88-vdW": 0.86}, {"member": "butanal", "note": "Ru(tmm)(CO)₃ → C₇H₅O₃Ru* + H*, by C–H scission. Somewhere on its path inhibitors have moved across the face, with no barrier calculated for that.", "r²SCAN+rVV10": 2.92, "rev-vdW-DF2": 3.18, "optB88-vdW": 2.97}, {"member": "hexyne [3-hexyne]", "note": "Ru(tmm)(CO)₃ → Ru(tmm)(CO)₂* + CO*. Its top is a constrained structure, and no saddle.", "r²SCAN+rVV10": 1.39, "rev-vdW-DF2": 1.64, "optB88-vdW": 1.34}, {"member": "pyridine", "note": "Ru(tmm)(CO)₃ → C₇H₅O₃Ru* + H*, by C–H scission.", "r²SCAN+rVV10": 1.92, "rev-vdW-DF2": 2.13, "optB88-vdW": 2.15}]}, {"quantity": "the whole precursor's adsorption energy on the layer with one molecule missing, in eV", "methods_and_checks": ["Plane-wave PAW DFT on slabs in the DFT code. Learned potentials proposed the structures, r²SCAN+rVV10 converged them, and any other method is a single point on those. Energies have no zero-point terms. Each member has the fastest of its searched reactions, by transition-state theory at 250 °C and 10 Pa, so the sort can change along the series. A product can fall back until its by-product leaves, or until a further step uses it up, which is assumed to take a second. An H atom that splits off an arriving molecule on a metal is assumed not to return. The layer is one packing in a small periodic cell, on an ideal slab, and a missing molecule repeats in every cell. A real layer has a range of gaps, and boundaries and dirt, and can spread aside to make room. A co-reactant can also change it, as by hydrolysing a silane's remaining ligands. So these numbers don't say whether a real film grows. No barrier in a layer has been checked against a measurement. Forty cases on layers were searched again, from another seed and with twice the effort. In r²SCAN+rVV10, 76 bound states moved by 0.06 eV on average (5% of the binding), and three were lower by 0.2 to 0.9 eV. 126 reactions' tops moved by 0.15 eV (13% of their mean distance from the gas's level): 12 were lower by 0.2 to 1.3 eV, and 14 higher by 0.2 to 1.0. So the fastest rate at 250 °C moved over a hundredfold on 17 of 75 faces. Both searches share their potentials and their rules for sites, and can miss the same path. These are calculated steps on ideal slabs, and no forecast of whether or where a film grows, even where the methods agree. A rule that we built on such steps called 22 of 50 published cases of selective deposition rightly (44%), where always saying “no selectivity” gets 25."], "members": [{"member": "AcOH [acetic acid]", "r²SCAN+rVV10": -0.78, "rev-vdW-DF2": -0.64, "optB88-vdW": -0.83}, {"member": "BuSH [butanethiol]", "r²SCAN+rVV10": -0.34, "rev-vdW-DF2": -0.34, "optB88-vdW": -0.56}, {"member": "Hacac [acetylacetone (enol)]", "note": "It binds more strongly beyond a barrier to its entry.", "r²SCAN+rVV10": -0.59, "rev-vdW-DF2": -0.4, "optB88-vdW": -0.65}, {"member": "Si(nPr)(OMe)₃ [trimethoxy(propyl)silane]", "r²SCAN+rVV10": -5.48, "rev-vdW-DF2": -4.87, "optB88-vdW": -4.69}, {"member": "SiMe₂(NMe₂)₂ [bis(dimethylamino)dimethylsilane]", "r²SCAN+rVV10": -5.38, "rev-vdW-DF2": -4.83, "optB88-vdW": -4.65}, {"member": "SiMe₃(NMe₂) [(dimethylamino)trimethylsilane]", "r²SCAN+rVV10": -5.61, "rev-vdW-DF2": -5.05, "optB88-vdW": -4.88}, {"member": "aniline", "r²SCAN+rVV10": -5.31, "rev-vdW-DF2": -4.75, "optB88-vdW": -4.54}, {"member": "butanal", "r²SCAN+rVV10": -0.38, "rev-vdW-DF2": -0.29, "optB88-vdW": -0.48}, {"member": "hexyne [3-hexyne]", "r²SCAN+rVV10": -1.75, "rev-vdW-DF2": -1.26, "optB88-vdW": -1.24}, {"member": "pyridine", "r²SCAN+rVV10": -0.58, "rev-vdW-DF2": -0.44, "optB88-vdW": -0.64}]}, {"quantity": "the energy of the fastest reaction's top on the layer with one molecule missing, from the reactants, in eV", "methods_and_checks": ["Plane-wave PAW DFT on slabs in the DFT code. Learned potentials proposed the structures, r²SCAN+rVV10 converged them, and any other method is a single point on those. Energies have no zero-point terms. Each member has the fastest of its searched reactions, by transition-state theory at 250 °C and 10 Pa, so the sort can change along the series. A product can fall back until its by-product leaves, or until a further step uses it up, which is assumed to take a second. An H atom that splits off an arriving molecule on a metal is assumed not to return. The layer is one packing in a small periodic cell, on an ideal slab, and a missing molecule repeats in every cell. A real layer has a range of gaps, and boundaries and dirt, and can spread aside to make room. A co-reactant can also change it, as by hydrolysing a silane's remaining ligands. So these numbers don't say whether a real film grows. No barrier in a layer has been checked against a measurement. Forty cases on layers were searched again, from another seed and with twice the effort. In r²SCAN+rVV10, 76 bound states moved by 0.06 eV on average (5% of the binding), and three were lower by 0.2 to 0.9 eV. 126 reactions' tops moved by 0.15 eV (13% of their mean distance from the gas's level): 12 were lower by 0.2 to 1.3 eV, and 14 higher by 0.2 to 1.0. So the fastest rate at 250 °C moved over a hundredfold on 17 of 75 faces. Both searches share their potentials and their rules for sites, and can miss the same path. These are calculated steps on ideal slabs, and no forecast of whether or where a film grows, even where the methods agree. A rule that we built on such steps called 22 of 50 published cases of selective deposition rightly (44%), where always saying “no selectivity” gets 25."], "members": [{"member": "AcOH [acetic acid]", "note": "[O]* + Ru(tmm)(CO)₃ → [O]Ru(tmm)(CO)₂* + CO, where the inhibitor's group is in square brackets. Its top is a constrained structure, and no saddle.", "r²SCAN+rVV10": -0.09, "optB88-vdW": 0.25}, {"member": "BuSH [butanethiol]", "note": "Ru(tmm)(CO)₃ → C₇H₅O₃Ru* + H*, by C–H scission.", "rev-vdW-DF2": 0.78, "optB88-vdW": 0.67}, {"member": "Hacac [acetylacetone (enol)]", "note": "Ru(tmm)(CO)₃ → C₇H₅O₃Ru* + H*, by C–H scission.", "rev-vdW-DF2": 0.42, "optB88-vdW": 0.34}, {"member": "Si(nPr)(OMe)₃ [trimethoxy(propyl)silane]", "note": "Ru(tmm)(CO)₃ → Ru(tmm)(CO)₂* + CO*. Somewhere on its path inhibitors have moved across the face, with no barrier calculated for that.", "r²SCAN+rVV10": -4.76, "rev-vdW-DF2": -4.24, "optB88-vdW": -4.08}, {"member": "SiMe₂(NMe₂)₂ [bis(dimethylamino)dimethylsilane]", "note": "Ru(tmm)(CO)₃ → Ru(tmm)(CO)₂* + CO*. Somewhere on its path inhibitors have moved across the face, with no barrier calculated for that.", "r²SCAN+rVV10": -5.0, "rev-vdW-DF2": -4.46, "optB88-vdW": -4.34}, {"member": "SiMe₃(NMe₂) [(dimethylamino)trimethylsilane]", "note": "Ru(tmm)(CO)₃ → Ru(tmm)(CO)₂* + CO*. Its top is a constrained structure, and no saddle.", "r²SCAN+rVV10": -5.06, "rev-vdW-DF2": -4.59, "optB88-vdW": -4.42}, {"member": "aniline", "note": "Ru(tmm)(CO)₃ → Ru(tmm)(CO)₂* + CO*. Its top is a constrained structure, and no saddle.", "r²SCAN+rVV10": -3.72, "rev-vdW-DF2": -3.22, "optB88-vdW": -3.0}, {"member": "butanal", "note": "Ru(tmm)(CO)₃ → C₇H₅O₃Ru* + H*, by C–H scission. Somewhere on its path inhibitors have moved across the face, with no barrier calculated for that.", "r²SCAN+rVV10": 1.8, "rev-vdW-DF2": 1.98, "optB88-vdW": 1.69}, {"member": "hexyne [3-hexyne]", "note": "Ru(tmm)(CO)₃ → C₇H₅O₃Ru* + H*, by C–H scission.", "r²SCAN+rVV10": -0.21, "rev-vdW-DF2": 0.01, "optB88-vdW": -0.08}, {"member": "pyridine", "note": "Ru(tmm)(CO)₃ → C₇H₅O₃Ru* + H*, by C–H scission. Somewhere on its path inhibitors have moved across the face, with no barrier calculated for that.", "r²SCAN+rVV10": 0.69, "rev-vdW-DF2": 0.78, "optB88-vdW": 0.64}]}]}